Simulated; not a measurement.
{"material": "I4₁/amd LuPO₄(110) on Ibam SiSe₂(100)", "family": "junctions of semiconductors and insulators", "design": {"substrate": "SiSe2", "film": "LuPO4", "fit": 1}, "method": "One abrupt interface between two stoichiometric slabs in vacuum, at 0 K, with the film strained to the substrate. Indices are on the axes of each space group's standard setting. Each crystal was relaxed beforehand in r²SCAN+rVV10 in VASP. The learned potential PET-MAD ranked its faces and endings, and with D3 chose the arrangement, and but for magnetic metals and some other magnets set the film's thinning and inner displacements and each slab's far face, which DFT holds as they are. r²SCAN+rVV10 in our DFT code (PAW, 480 eV, dipole correction) relaxed up to 6 Å on each side of the interface, and the same atoms of each slab alone, for up to three pairs of endings. The values are those of the pair with the highest work of separation less the cost of its two cuts, which is the potential's less what the bare slabs gain in DFT. Band edges are those of the unstrained bulk crystals in HSE06, plus any spin–orbit shift from r²SCAN in VASP, lined up by the atoms' potentials in each slab's middle, and followed to the interface along any field there.", "check_against_measurements": {"summary": "The valence offsets were compared with published measurements on 103 pairs, whatever face was measured, and the conduction offsets on 40, many of them derived from measured gaps. They were 0.91 and 0.93 eV off (root mean square). Half of the valence offsets were within 0.38 eV, but 19 missed by over 1 eV, and the worst by 3.9 eV. Sorted afterwards, those with a face that is said to be made neutral by a partly filled plane, or with a warning of a field, did no better than predicting no change, and those with a gap of over 6 eV were about 1.2 eV off. The work and the dipole are unchecked. About a fifth of the library was added after this comparison: most of its magnets, ordered alloys and semimetals, every crystal of over 24 atoms, and those with Pr, Nd or a noble gas.", "properties": {"valence offset": {"bar": "missed, with a mean error in a change of 0.92 eV, against a bar of 0.35 and 1.76 for predicting no change", "least_change_taken_as_resolved": "0.95 eV"}, "conduction offset": {"bar": "missed, with a mean error in a change of 0.70 eV, against a bar of 0.35 and 1.42 for predicting no change", "least_change_taken_as_resolved": "0.95 eV"}}}, "known_limit": "Where our DFT code holds a lanthanide's 4f shell in the core, it uses pslibrary's PAW files with an added f projector. That projector was set by agreement with VASP, so a repeat in VASP isn't wholly independent. Our DFT code often warns that a k-mesh, which is shifted off Γ, lacks the crystal's symmetry. For 107 bulk crystals with that warning, the HSE06 gaps were within 0.1 eV of VASP's. Its effect on the slabs is untested.", "warnings": ["The 4f electrons of Lu are held in the core, as for a trivalent atom, by pslibrary's PAW files with an added f projector that was set by agreement with VASP.", "Nothing tests how far the two crystals would react in time, or whether this interface could be grown. Other faces, endings or oxygen contents can give very different values."], "substrate": {"formula": "SiSe2", "space_group": "Ibam", "lattice_lengths_A": [6.008, 9.642, 5.851], "face": "(100)", "cells_in_the_ending": 1, "outer_planes_before_relaxing": "Se₂, Si₂ at 1.3 Å, Se₂ at 2.6 Å", "on_the_relaxed_bare_face": "each element's outermost atom lies at a depth of 0.0 Å for Se and 1.3 Å for Si", "hse06_gap_eV": 2.66, "r2scan_rvv10_gap_without_spin_orbit_coupling_eV": 2.04, "spin_orbit_coupling_included": true, "bare_ionisation_energy_eV": 6.2, "bare_electron_affinity_eV": 3.54}, "film": {"formula": "LuPO4", "space_group": "I4_1/amd", "lattice_lengths_A": [6.708, 6.708, 5.913], "face": "(110)", "cells_in_the_ending": 1, "outer_planes_before_relaxing": "O₂, LuP at 0.8 Å, O₂ at 1.7 Å, O₂ at 2.4 Å", "on_the_relaxed_bare_face": "each element's outermost atom lies at a depth of 0.0 Å for O, 0.8 Å for P and 1.0 Å for Lu", "note": "The lattice lengths are the unstrained crystal's, and the bare levels the strained film's.", "hse06_gap_eV": 8.29, "r2scan_rvv10_gap_without_spin_orbit_coupling_eV": 7.06, "spin_orbit_coupling_included": true, "bare_ionisation_energy_eV": 9.19, "bare_electron_affinity_eV": 0.9}, "fit": "2 cells of LuPO₄(110) on 1 of SiSe₂(100), with [001] along [001], in 56.4 Å² and 132 atoms; the film is strained by +1.6% and −1.1% in the plane and −0.7% along its normal", "values": {"valence_offset_eV": -2.24, "conduction_offset_eV": 3.4, "work_of_separation_J_per_m2": 0.22, "shortest_distance_across_A": 2.83, "interface_dipole_eV": 0.75, "alignment": "straddling (type I), with the lower conduction edge in SiSe₂ and the higher valence edge in SiSe₂"}, "standard_errors": {}, "definitions": {"valence_offset_eV": "The film's valence edge less the substrate's.", "conduction_offset_eV": "The film's conduction edge less the substrate's.", "work_of_separation_J_per_m2": "The energy to part the interface into two relaxed slabs, with the film still strained.", "shortest_distance_across_A": "The shortest distance between an atom of the substrate and one of the film.", "interface_dipole_eV": "How far joining raises the film's levels against the substrate's, from where a common vacuum level puts them."}, "search": ["the learned potential PET-MAD, with D3's dispersion, relaxed 32 placings, and has a work of separation of 0.21 J/m² for this one", "SiSe₂ ends, before relaxing and in one cell of its face, in Se₂, Si₂ at 1.3 Å, Se₂ at 2.6 Å", "LuPO₄ ends, before relaxing and in one cell of its face, in O₂, LuP at 0.8 Å, O₂ at 1.7 Å, O₂ at 2.4 Å"], "other_endings": [], "bonding": "shortest distance across 2.83 Å (O–Se, the film's atom first); contacts within 1.17 times their covalent radii and 0.7 Å of both atoms' shortest: Lu–Se 3.5 per nm² at 3.18 Å", "structure": {"cell_A": [[5.851, 0.0, 0.0], [0.0, 9.642, 0.0], [0.0, 0.0, 51.2]], "symbols": "Se Se Si Si Se Se Se Se Si Si Se Se Se Se Si Si Se Se Se Se Si Si Se Se Se Se Si Si Se Se Se Se Si Si Se Se O O Lu P O O O O Lu P O O O O Lu P O O O O Lu P O O O O Lu P O O O O Lu P O O O O Lu P O O O O Lu P O O O O Lu P O O O O Lu P O O O O Lu P O O O O Lu P O O O O Lu P O O O O Lu P O O O O Lu P O O O O Lu P O O", "substrate_atoms": 36, "positions_from_the_learned_potential_A": [[0.01, 3.61, 6.59], [2.93, 6.03, 6.6], [4.4, 4.81, 7.86], [1.47, 4.81, 7.86], [0.01, 6.03, 9.12], [2.94, 3.58, 9.11], [2.92, 8.45, 9.65], [5.85, 1.19, 9.66], [1.46, 0.0, 10.94], [4.39, 9.64, 10.94], [2.93, 1.2, 12.22], [0.0, 8.45, 12.22], [0.0, 3.62, 12.66], [2.93, 6.02, 12.66], [4.39, 4.82, 13.94], [1.46, 4.82, 13.94], [0.0, 6.02, 15.22], [2.93, 3.62, 15.22], [2.93, 8.45, 15.66], [0.0, 1.2, 15.66], [1.46, 0.0, 16.94], [4.39, 0.0, 16.94], [2.93, 1.2, 18.22], [0.0, 8.45, 18.22], [0.0, 3.62, 18.66], [2.93, 6.02, 18.66], [4.39, 4.82, 19.94], [1.46, 4.82, 19.94], [5.85, 6.01, 21.22], [2.92, 3.64, 21.22], [2.86, 8.44, 21.74], [0.02, 1.23, 21.75], [1.44, 0.01, 23.06], [4.36, 0.01, 22.92], [2.96, 1.27, 24.18], [5.77, 8.38, 24.17], [3.27, 0.71, 44.61], [2.53, 4.11, 44.61], [1.44, 9.64, 43.58], [1.44, 4.82, 43.82], [3.47, 8.7, 42.91], [2.33, 5.76, 42.92], [0.92, 8.11, 42.11], [4.88, 6.36, 42.12], [2.9, 7.23, 41.32], [5.83, 7.23, 41.28], [0.93, 6.38, 40.43], [4.87, 8.07, 40.43], [3.41, 5.66, 39.75], [2.39, 8.79, 39.75], [1.44, 4.82, 38.9], [1.44, 9.64, 38.9], [3.41, 3.96, 38.05], [2.39, 0.85, 38.05], [3.85, 8.08, 37.39], [1.95, 6.37, 37.39], [5.83, 7.23, 36.54], [2.9, 7.23, 36.54], [3.86, 6.41, 35.68], [1.94, 8.05, 35.68], [3.4, 0.82, 35.05], [2.4, 4.0, 35.05], [4.36, 4.82, 34.19], [1.44, 4.82, 34.19], [3.41, 8.78, 33.34], [2.39, 5.67, 33.34], [0.92, 8.08, 32.68], [4.88, 6.37, 32.68], [2.9, 7.23, 31.83], [5.83, 7.23, 31.83], [0.93, 6.38, 30.98], [4.88, 8.07, 30.98], [3.41, 5.66, 30.31], [2.39, 8.79, 30.29], [1.44, 4.82, 29.43], [1.44, 9.64, 29.44], [3.41, 3.95, 28.61], [2.38, 0.87, 28.6], [3.85, 8.14, 27.83], [2.01, 6.3, 27.85], [0.01, 7.23, 27.13], [2.95, 7.19, 26.95], [4.01, 6.42, 26.17], [1.91, 7.93, 26.12], [0.34, 5.53, 44.61], [5.45, 8.93, 44.61], [4.36, 4.82, 43.58], [4.36, 0.0, 43.82], [0.54, 3.88, 42.91], [5.26, 0.94, 42.92], [3.84, 3.29, 42.11], [1.96, 1.54, 42.12], [5.83, 2.41, 41.32], [2.9, 2.41, 41.28], [3.86, 1.56, 40.43], [1.94, 3.25, 40.43], [0.49, 0.84, 39.75], [5.32, 3.97, 39.75], [4.36, 9.64, 38.9], [4.36, 4.82, 38.9], [0.49, 8.78, 38.05], [5.31, 5.67, 38.05], [0.92, 3.26, 37.39], [4.88, 1.55, 37.39], [2.9, 2.41, 36.54], [5.83, 2.41, 36.54], [0.93, 1.59, 35.68], [4.87, 3.23, 35.68], [0.48, 5.65, 35.05], [5.32, 8.82, 35.05], [1.44, 9.64, 34.19], [4.36, 9.64, 34.19], [0.49, 3.96, 33.34], [5.31, 0.85, 33.34], [3.85, 3.26, 32.68], [1.95, 1.55, 32.68], [5.83, 2.41, 31.83], [2.9, 2.41, 31.83], [3.85, 1.56, 30.98], [1.95, 3.25, 30.98], [0.48, 0.84, 30.29], [5.32, 3.97, 30.3], [4.36, 0.0, 29.41], [4.36, 4.82, 29.45], [0.5, 8.78, 28.59], [5.31, 5.7, 28.62], [0.87, 3.36, 27.83], [4.88, 1.52, 27.85], [2.86, 2.41, 27.13], [5.77, 2.45, 26.95], [0.96, 1.69, 26.13], [4.71, 3.2, 26.16]], "relaxed_positions_A": [[0.01, 3.61, 6.59], [2.93, 6.03, 6.6], [4.4, 4.81, 7.86], [1.47, 4.81, 7.86], [0.01, 6.03, 9.12], [2.94, 3.58, 9.11], [2.92, 8.45, 9.65], [5.85, 1.19, 9.66], [1.46, 0.0, 10.94], [4.39, 9.64, 10.94], [2.93, 1.2, 12.22], [0.0, 8.45, 12.22], [0.0, 3.62, 12.66], [2.93, 6.02, 12.66], [4.39, 4.82, 13.94], [1.46, 4.82, 13.94], [0.0, 6.02, 15.22], [2.93, 3.62, 15.22], [2.93, 8.45, 15.66], [0.0, 1.2, 15.66], [1.46, 0.0, 16.94], [4.39, 0.0, 16.94], [2.93, 1.2, 18.22], [0.0, 8.45, 18.22], [0.0, 3.62, 18.66], [2.93, 6.02, 18.66], [4.39, 4.82, 19.95], [1.46, 4.82, 19.95], [5.85, 6.0, 21.24], [2.92, 3.64, 21.24], [2.86, 8.43, 21.75], [0.03, 1.22, 21.75], [1.44, 0.0, 23.06], [4.37, 0.0, 22.93], [2.97, 1.27, 24.18], [5.77, 8.37, 24.18], [3.27, 0.71, 44.57], [2.53, 4.11, 44.56], [1.44, 9.64, 43.54], [1.44, 4.82, 43.77], [3.47, 8.7, 42.86], [2.33, 5.76, 42.87], [0.92, 8.11, 42.07], [4.88, 6.36, 42.07], [2.9, 7.23, 41.27], [5.83, 7.23, 41.23], [0.93, 6.38, 40.38], [4.87, 8.07, 40.38], [3.41, 5.66, 39.7], [2.39, 8.79, 39.7], [1.44, 4.82, 38.85], [1.44, 9.64, 38.85], [3.41, 3.96, 38.0], [2.39, 0.85, 38.0], [3.85, 8.08, 37.34], [1.95, 6.37, 37.34], [5.83, 7.23, 36.49], [2.9, 7.23, 36.49], [3.86, 6.41, 35.63], [1.94, 8.05, 35.63], [3.4, 0.82, 35.0], [2.4, 4.0, 35.01], [4.36, 4.82, 34.14], [1.44, 4.82, 34.14], [3.41, 8.78, 33.29], [2.39, 5.67, 33.29], [0.92, 8.08, 32.63], [4.88, 6.37, 32.64], [2.9, 7.23, 31.79], [5.83, 7.23, 31.79], [0.94, 6.39, 30.93], [4.86, 8.07, 30.93], [3.4, 5.66, 30.28], [2.4, 8.8, 30.28], [1.44, 4.82, 29.42], [1.44, 9.64, 29.44], [3.4, 3.95, 28.6], [2.39, 0.86, 28.59], [3.85, 8.14, 27.86], [2.0, 6.3, 27.86], [0.0, 7.24, 27.15], [2.94, 7.2, 26.98], [4.01, 6.45, 26.19], [1.89, 7.95, 26.16], [0.34, 5.53, 44.57], [5.45, 8.93, 44.56], [4.36, 4.82, 43.54], [4.36, 0.0, 43.77], [0.54, 3.88, 42.86], [5.26, 0.94, 42.87], [3.84, 3.29, 42.07], [1.96, 1.54, 42.07], [5.83, 2.41, 41.27], [2.9, 2.41, 41.23], [3.86, 1.56, 40.38], [1.94, 3.25, 40.38], [0.48, 0.84, 39.7], [5.32, 3.97, 39.7], [4.36, 9.64, 38.85], [4.36, 4.82, 38.85], [0.49, 8.78, 38.0], [5.31, 5.67, 38.0], [0.92, 3.26, 37.34], [4.88, 1.55, 37.34], [2.9, 2.41, 36.49], [5.83, 2.41, 36.49], [0.93, 1.59, 35.63], [4.86, 3.23, 35.63], [0.48, 5.65, 35.0], [5.32, 8.82, 35.01], [1.44, 9.64, 34.14], [4.36, 9.64, 34.14], [0.49, 3.96, 33.29], [5.31, 0.85, 33.29], [3.85, 3.26, 32.63], [1.95, 1.55, 32.64], [5.83, 2.41, 31.79], [2.9, 2.41, 31.79], [3.86, 1.57, 30.93], [1.93, 3.25, 30.93], [0.47, 0.84, 30.28], [5.33, 3.98, 30.28], [4.36, -0.0, 29.41], [4.36, 4.82, 29.44], [0.49, 8.78, 28.59], [5.32, 5.69, 28.6], [0.88, 3.34, 27.86], [4.88, 1.5, 27.86], [2.87, 2.4, 27.15], [5.78, 2.44, 26.98], [0.98, 1.69, 26.16], [4.71, 3.19, 26.19]], "largest_force_eV_per_A": 0.047}, "run_times": ["structure search with the learned potential PET-MAD and D3 (132 atoms): 310 s on 16 vCPUs (AMD EPYC).", "r²SCAN+rVV10 potentials and edges of a bulk crystal in our DFT code (6 atoms): 6 s on 16 vCPUs (AMD EPYC).", "HSE06 band edges of a bulk crystal in our DFT code (6 atoms): 11 s on 16 vCPUs (AMD EPYC).", "r²SCAN+rVV10 potentials and edges of a bulk crystal in our DFT code (12 atoms): 5 s on 16 vCPUs (AMD EPYC).", "HSE06 band edges of a bulk crystal in our DFT code (12 atoms): 121 s on 16 vCPUs (Intel Xeon).", "r²SCAN+rVV10 relaxation of a slab in our DFT code, 2 runs (96 to 132 atoms): 370 to 1,078 s each on 16 vCPUs (Intel Xeon).", "r²SCAN+rVV10 single point of a slab in our DFT code, 2 runs (96 to 132 atoms): 123 to 352 s each on 16 vCPUs (Intel Xeon).", "r²SCAN+rVV10 relaxation of a slab in our DFT code (36 atoms): 68 s on 16 vCPUs (Intel Xeon).", "r²SCAN+rVV10 single point of a slab in our DFT code (36 atoms): 12 s on 16 vCPUs (AMD EPYC)."]}